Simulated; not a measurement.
{"material": "P6/mmm LaCu₂(0001) on Pmn2₁ Cu₂CdSiS₄(010)", "family": "metals on semiconductors and insulators", "design": {"substrate": "Cu2CdSiS4", "film": "LaCu2", "fit": 1}, "method": "One abrupt interface between two stoichiometric slabs in vacuum, at 0 K, with the film strained to the substrate. Indices are on the axes of each space group's standard setting. Each crystal was relaxed beforehand in r²SCAN+rVV10 in VASP. The learned potential PET-MAD ranked its faces and endings, and with D3 chose the arrangement, and but for magnetic metals and some other magnets set the film's thinning and inner displacements and each slab's far face, which DFT holds as they are. r²SCAN+rVV10 in our DFT code (PAW, 480 eV, dipole correction) relaxed up to 6 Å on each side of the interface, and the same atoms of each slab alone, for up to three pairs of endings. The values are those of the pair with the highest work of separation less the cost of its two cuts, which is the potential's less what the bare slabs gain in DFT. Band edges are those of the unstrained bulk crystals in HSE06, plus any spin–orbit shift from r²SCAN in VASP, lined up by the atoms' potentials in each slab's middle, and followed to the interface along any field there.", "check_against_measurements": {"summary": "The barriers were compared with published measurements on 249 pairs, whatever face was measured and with a pair's two barriers related by its measured gap, and were 0.45 eV off for electrons and 0.53 for holes (root mean square), with the largest misses on wide gaps. Their differences between two substrates under one metal beat predicting none, though for electrons only narrowly without the gaps of over 5 eV, but those between two metals on one substrate didn't: they were 0.44 eV off against 0.38, though 70% of those measured at 0.2 eV or more had the right sign. The works were compared with those of 62 pairs, mostly from liquid drops on ceramics or glass and then raised by 28% (the median by which the solid metals' calculated surface energies exceed their liquids' measured surface tensions), and were 0.76 J/m² too high on average, most of all on nitrides, SiC and diamond, and their differences were worse than predicting none (1.04 against 0.54 J/m²). The dipole is unchecked. Where two metals' barriers were calculated to differ by 0.65 eV or more, the measured difference was typically a third of that, so a ranking of metals is the calculation's, and may not hold in real contacts. The 25 electron barriers that were calculated at 0.6 eV or less, with 1.5 eV or more for holes, were 0.5 eV too low on average. About a fifth of the library was added after this comparison: most of its magnets, ordered alloys and semimetals, every crystal of over 24 atoms, and those with Pr, Nd or a noble gas. Eleven electron barriers with those metals, seven of them Cr's, were then 0.77 eV off, or 0.43 without Cr on BN, which was 2.2 eV too low. Three more were stopped unfinished.", "properties": {"electron barrier": {"bar": "missed, with an error in a change of substrate of 0.63 eV, against a bar of 0.40 and 1.31 for predicting no change", "least_change_taken_as_resolved": "0.65 eV"}, "hole barrier": {"bar": "missed, with an error in a change of substrate of 0.80 eV, against a bar of 0.40 and 1.71 for predicting no change", "least_change_taken_as_resolved": "0.8 eV"}}, "failed": {"a barrier's change between two metals on one substrate": "an error of 0.44 eV, against a bar of 0.40 and 0.38 for predicting no change", "work of separation": "an error in a change of 1.04 J/m², against a bar of 0.45 and 0.54 for predicting no change"}}, "known_limit": "Against measurements of liquid metals on crystals with a gap, this method's works of separation did worse than predicting no change. They are those of ideal, clean faces, and can be many times the measured ones, above all on diamond, SiC and nitrides.", "warnings": ["Nothing tests how far the two crystals would react in time, or whether this interface could be grown. Other faces, endings or oxygen contents can give very different values."], "caution": "Some of these results are doubtful; see the notes after them.", "substrate": {"formula": "Cu2CdSiS4", "space_group": "Pmn2_1", "lattice_lengths_A": [7.579, 6.415, 6.223], "face": "(010)", "cells_in_the_ending": 1, "outer_planes_before_relaxing": "Cu₂S₂, SiS at 0.9 Å, CdS at 1.2 Å", "on_the_relaxed_bare_face": "each element's outermost atom lies at a depth of 0.0 Å for S, 0.7 Å for Cu, 1.0 Å for Si and 1.2 Å for Cd", "hse06_gap_eV": 2.36, "r2scan_rvv10_gap_without_spin_orbit_coupling_eV": 1.44, "spin_orbit_coupling_included": true, "bare_ionisation_energy_eV": 5.95, "bare_electron_affinity_eV": 3.59}, "film": {"formula": "LaCu2", "space_group": "P6/mmm", "lattice_lengths_A": [4.283, 4.283, 3.848], "face": "(0001)", "cells_in_the_ending": 1, "outer_planes_before_relaxing": "La, Cu₂ at 1.9 Å", "on_the_relaxed_bare_face": "each element's outermost atom lies at a depth of 0.0 Å for La and 1.7 Å for Cu", "note": "The lattice lengths are the unstrained crystal's, and the bare levels the strained film's.", "bare_work_function_eV": 2.75}, "fit": "6 cells of LaCu₂(0001) on 2 of Cu₂CdSiS₄(010), with [1-100] along [100], in 94.3 Å² and 182 atoms; the film is strained by +2.2% and −3.1% in the plane and +1.1% along its normal", "values": {"electron_barrier_eV": 0.28, "hole_barrier_eV": 2.07, "work_of_separation_J_per_m2": 1.17, "shortest_distance_across_A": 2.97, "interface_dipole_eV": -1.13}, "standard_errors": {}, "definitions": {"electron_barrier_eV": "The substrate's conduction edge less the Fermi level.", "hole_barrier_eV": "The Fermi level less the substrate's valence edge.", "work_of_separation_J_per_m2": "The energy to part the interface into two relaxed slabs, with the film still strained.", "shortest_distance_across_A": "The shortest distance between an atom of the substrate and one of the film.", "interface_dipole_eV": "How far joining raises the film's levels against the substrate's, from where a common vacuum level puts them."}, "search": ["the learned potential PET-MAD, with D3's dispersion, relaxed 32 placings of 2 pairs of endings, and has a work of separation of 1.31 J/m² for this one", "Cu₂CdSiS₄ ends, before relaxing and in one cell of its face, in Cu₂S₂, SiS at 0.9 Å, CdS at 1.2 Å", "LaCu₂ ends, before relaxing and in one cell of its face, in La, Cu₂ at 1.9 Å"], "other_endings": ["in the same DFT with LaCu₂ ending in Cu₂, La at 1.9 Å, which ranks 0.11 J/m² behind: electron barrier 1.22 eV, hole barrier 1.13 eV, dipole −0.48 eV and work of separation 1.06 J/m², with a bare work function of 4.34 eV for LaCu₂ and Cu–Cu nearest across (its joined cell's furthest atom, of Cu, moved 2.34 Å; less sure, for a rearranged joined cell and the start of a reaction or of mixing)"], "bonding": "shortest distance across 2.97 Å (La–S, the film's atom first); contacts within 1.17 times their covalent radii and 0.7 Å of both atoms' shortest: La–S 13.8 per nm² at 2.97–3.61 Å, La–Cu 12.7 per nm² at 2.99–3.26 Å, La–Si 2.1 per nm² at 3.33–3.64 Å, La–Cd 1.1 per nm² at 3.73 Å", "structure": {"cell_A": [[0.0, 7.579, 0.0], [-12.447, 0.0, 0.0], [0.0, 0.0, 50.4]], "symbols": "S S Cu Cu S Si Cd S S Cd Si S Cu Cu S S S S Cu Cu S Si Cd S S Cd Si S Cu Cu S S S S Cu Cu S Si Cd S S Cd Si S Cu Cu S S S S Cu Cu S Si Cd S S Cd Si S Cu Cu S S S S Cu Cu S Si Cd S S Cd Si S Cu Cu S S S S Cu Cu S Si Cd S S Cd Si S Cu Cu S S S S Cu Cu S Si Cd S S Cd Si S Cu Cu S S S S Cu Cu S Si Cd S S Cd Si S Cu Cu S S Cu Cu La Cu Cu La Cu Cu La Cu Cu La Cu Cu La Cu Cu La Cu Cu La Cu Cu La Cu Cu La Cu Cu La Cu Cu La Cu Cu La Cu Cu La Cu Cu La Cu Cu La Cu Cu La Cu Cu La Cu Cu La", "substrate_atoms": 128, "positions_from_the_learned_potential_A": [[-5.41, 1.71, 7.61], [-5.4, 5.88, 7.61], [-3.33, 1.84, 8.35], [-3.33, 5.73, 8.36], [-2.08, 7.58, 8.36], [-6.16, 0.0, 8.63], [-6.11, 3.8, 8.86], [-2.46, 3.79, 9.02], [-5.64, 0.0, 10.74], [-3.09, 0.0, 10.77], [-3.07, 3.79, 11.08], [-5.2, 3.79, 11.25], [-12.44, 1.86, 11.93], [-12.44, 5.73, 11.92], [-2.26, 2.07, 12.06], [-2.26, 5.52, 12.06], [-5.38, 1.7, 14.08], [-5.38, 5.88, 14.08], [-3.11, 1.91, 14.19], [-3.11, 5.67, 14.19], [-2.09, 0.0, 14.92], [-6.18, 0.0, 15.1], [-6.2, 3.79, 15.29], [-2.52, 3.79, 15.36], [-5.63, 0.0, 17.17], [-3.09, 0.0, 17.24], [-3.07, 3.79, 17.43], [-5.2, 3.79, 17.62], [-0.0, 1.88, 18.35], [-0.0, 5.7, 18.35], [-2.27, 2.09, 18.46], [-2.27, 5.49, 18.46], [-5.38, 1.7, 20.49], [-5.38, 5.88, 20.49], [-3.11, 1.91, 20.6], [-3.11, 5.67, 20.6], [-2.09, 0.0, 21.33], [-6.18, 0.0, 21.52], [-6.2, 3.79, 21.71], [-2.52, 3.79, 21.78], [-5.63, 0.0, 23.59], [-3.09, 0.0, 23.66], [-3.07, 3.79, 23.85], [-5.2, 3.79, 24.03], [-0.0, 1.88, 24.76], [-0.0, 5.7, 24.76], [-2.27, 2.09, 24.87], [-2.27, 5.49, 24.87], [-5.37, 1.68, 26.94], [-5.38, 5.89, 26.94], [-3.12, 1.9, 26.98], [-3.12, 5.67, 26.98], [-2.13, 7.58, 27.76], [-6.17, 7.57, 27.97], [-6.36, 3.78, 27.91], [-2.49, 3.79, 28.11], [-5.73, 7.57, 30.13], [-3.2, 0.01, 30.01], [-3.05, 3.79, 30.13], [-5.19, 3.79, 30.28], [-12.37, 1.64, 31.49], [-12.37, 5.94, 31.51], [-2.27, 2.12, 31.26], [-2.27, 5.46, 31.26], [-11.63, 1.71, 7.61], [-11.63, 5.88, 7.61], [-9.55, 1.84, 8.35], [-9.55, 5.73, 8.36], [-8.31, 7.58, 8.36], [-12.38, 0.0, 8.63], [-12.33, 3.8, 8.86], [-8.68, 3.79, 9.02], [-11.86, 0.0, 10.74], [-9.31, 0.0, 10.77], [-9.29, 3.79, 11.08], [-11.42, 3.79, 11.25], [-6.21, 1.86, 11.93], [-6.21, 5.73, 11.92], [-8.49, 2.07, 12.06], [-8.49, 5.52, 12.06], [-11.61, 1.7, 14.08], [-11.61, 5.88, 14.08], [-9.34, 1.91, 14.19], [-9.34, 5.67, 14.19], [-8.31, 0.0, 14.92], [-12.4, 0.0, 15.1], [-12.43, 3.79, 15.29], [-8.74, 3.79, 15.36], [-11.85, 0.0, 17.17], [-9.32, 0.0, 17.24], [-9.29, 3.79, 17.43], [-11.43, 3.79, 17.62], [-6.23, 1.88, 18.35], [-6.23, 5.7, 18.35], [-8.49, 2.09, 18.46], [-8.49, 5.49, 18.46], [-11.61, 1.7, 20.49], [-11.61, 5.88, 20.49], [-9.34, 1.91, 20.6], [-9.34, 5.67, 20.6], [-8.31, 0.0, 21.33], [-12.4, 0.0, 21.52], [-12.43, 3.79, 21.71], [-8.74, 3.79, 21.78], [-11.85, 0.0, 23.59], [-9.32, 0.0, 23.66], [-9.29, 3.79, 23.85], [-11.43, 3.79, 24.03], [-6.23, 1.88, 24.76], [-6.23, 5.7, 24.76], [-8.49, 2.09, 24.87], [-8.49, 5.49, 24.87], [-11.63, 1.69, 26.9], [-11.63, 5.88, 26.9], [-9.37, 1.91, 26.98], [-9.36, 5.67, 26.98], [-8.28, 7.58, 27.61], [-0.0, 7.57, 27.89], [-12.41, 3.79, 28.06], [-8.88, 3.79, 28.17], [-11.86, 7.57, 29.97], [-9.36, 7.58, 29.78], [-9.42, 3.79, 30.24], [-11.55, 3.79, 30.5], [-6.2, 2.06, 31.4], [-6.2, 5.51, 31.42], [-8.58, 2.03, 31.2], [-8.58, 5.54, 31.2], [-12.29, 6.35, 42.79], [-1.91, 5.04, 42.79], [-12.28, 3.8, 41.01], [-12.29, 6.34, 39.06], [-1.92, 5.04, 39.06], [-12.29, 3.79, 37.18], [-12.3, 6.33, 35.2], [-1.95, 5.03, 35.27], [-12.38, 3.78, 33.47], [-3.99, 6.35, 42.79], [-6.06, 5.04, 42.79], [-3.99, 3.8, 41.01], [-3.99, 6.34, 39.06], [-6.07, 5.04, 39.06], [-4.01, 3.79, 37.15], [-3.98, 6.34, 35.24], [-6.05, 5.05, 35.29], [-4.12, 3.79, 33.26], [-1.91, 2.56, 42.79], [-3.99, 1.25, 42.79], [-1.91, 0.01, 41.01], [-1.92, 2.55, 39.06], [-3.99, 1.25, 39.06], [-1.9, 7.58, 37.17], [-1.96, 2.56, 35.27], [-3.97, 1.25, 35.24], [-1.87, 0.0, 33.42], [-8.14, 6.35, 42.79], [-10.21, 5.04, 42.79], [-8.14, 3.8, 41.01], [-8.14, 6.34, 39.06], [-10.21, 5.04, 39.06], [-8.14, 3.79, 37.19], [-8.18, 6.35, 35.25], [-10.22, 5.03, 35.22], [-8.07, 3.79, 33.52], [-6.06, 2.56, 42.79], [-8.14, 1.25, 42.79], [-6.06, 0.01, 41.01], [-6.07, 2.55, 39.06], [-8.14, 1.25, 39.06], [-6.07, 7.58, 37.19], [-6.05, 2.53, 35.3], [-8.18, 1.23, 35.26], [-6.06, 0.01, 33.53], [-10.21, 2.56, 42.79], [-12.28, 1.25, 42.79], [-10.21, 0.01, 41.01], [-10.22, 2.55, 39.06], [-12.29, 1.25, 39.06], [-10.25, 7.58, 37.13], [-10.22, 2.55, 35.22], [-12.29, 1.25, 35.2], [-10.27, 7.58, 33.28]], "relaxed_positions_A": [[-5.41, 1.71, 7.61], [-5.4, 5.88, 7.61], [-3.33, 1.84, 8.35], [-3.33, 5.73, 8.36], [-2.08, 7.58, 8.36], [-6.16, 0.0, 8.63], [-6.11, 3.8, 8.86], [-2.46, 3.79, 9.02], [-5.64, 0.0, 10.74], [-3.09, 0.0, 10.77], [-3.07, 3.79, 11.08], [-5.2, 3.79, 11.25], [-12.44, 1.86, 11.93], [-12.44, 5.73, 11.92], [-2.26, 2.07, 12.06], [-2.26, 5.52, 12.06], [-5.38, 1.7, 14.08], [-5.38, 5.88, 14.08], [-3.11, 1.91, 14.19], [-3.11, 5.67, 14.19], [-2.09, 0.0, 14.92], [-6.18, 0.0, 15.1], [-6.2, 3.79, 15.29], [-2.52, 3.79, 15.36], [-5.63, 0.0, 17.17], [-3.09, 0.0, 17.24], [-3.07, 3.79, 17.43], [-5.2, 3.79, 17.62], [-0.0, 1.88, 18.35], [-0.0, 5.7, 18.35], [-2.27, 2.09, 18.46], [-2.27, 5.49, 18.46], [-5.38, 1.7, 20.49], [-5.38, 5.88, 20.49], [-3.11, 1.91, 20.6], [-3.11, 5.67, 20.6], [-2.09, 0.0, 21.33], [-6.18, 0.0, 21.52], [-6.2, 3.79, 21.71], [-2.52, 3.79, 21.78], [-5.63, 0.0, 23.59], [-3.09, 0.0, 23.66], [-3.07, 3.79, 23.85], [-5.2, 3.79, 24.03], [-0.0, 1.88, 24.76], [-0.0, 5.7, 24.76], [-2.27, 2.09, 24.87], [-2.27, 5.49, 24.87], [-5.39, 1.7, 26.94], [-5.39, 5.88, 26.94], [-3.13, 1.9, 27.01], [-3.13, 5.68, 27.01], [-2.13, 7.58, 27.77], [-6.17, 7.58, 28.02], [-6.3, 3.79, 28.09], [-2.48, 3.79, 28.13], [-5.7, 7.58, 30.14], [-3.16, -0.0, 30.08], [-3.04, 3.79, 30.18], [-5.17, 3.79, 30.38], [-12.38, 1.33, 31.73], [-12.38, 6.26, 31.74], [-2.23, 2.13, 31.31], [-2.23, 5.44, 31.31], [-11.63, 1.71, 7.61], [-11.63, 5.88, 7.61], [-9.55, 1.84, 8.35], [-9.55, 5.73, 8.36], [-8.31, 7.58, 8.36], [-12.38, 0.0, 8.63], [-12.33, 3.8, 8.86], [-8.68, 3.79, 9.02], [-11.86, 0.0, 10.74], [-9.31, 0.0, 10.77], [-9.29, 3.79, 11.08], [-11.42, 3.79, 11.25], [-6.21, 1.86, 11.93], [-6.21, 5.73, 11.92], [-8.49, 2.07, 12.06], [-8.49, 5.52, 12.06], [-11.61, 1.7, 14.08], [-11.61, 5.88, 14.08], [-9.34, 1.91, 14.19], [-9.34, 5.67, 14.19], [-8.31, 0.0, 14.92], [-12.4, 0.0, 15.1], [-12.43, 3.79, 15.29], [-8.74, 3.79, 15.36], [-11.85, 0.0, 17.17], [-9.32, 0.0, 17.24], [-9.29, 3.79, 17.43], [-11.43, 3.79, 17.62], [-6.23, 1.88, 18.35], [-6.23, 5.7, 18.35], [-8.49, 2.09, 18.46], [-8.49, 5.49, 18.46], [-11.61, 1.7, 20.49], [-11.61, 5.88, 20.49], [-9.34, 1.91, 20.6], [-9.34, 5.67, 20.6], [-8.31, 0.0, 21.33], [-12.4, 0.0, 21.52], [-12.43, 3.79, 21.71], [-8.74, 3.79, 21.78], [-11.85, 0.0, 23.59], [-9.32, 0.0, 23.66], [-9.29, 3.79, 23.85], [-11.43, 3.79, 24.03], [-6.23, 1.88, 24.76], [-6.23, 5.7, 24.76], [-8.49, 2.09, 24.87], [-8.49, 5.49, 24.87], [-11.63, 1.72, 26.87], [-11.63, 5.86, 26.87], [-9.37, 1.9, 26.99], [-9.37, 5.68, 27.0], [-8.29, 7.58, 27.66], [0.02, 7.58, 27.86], [-12.4, 3.79, 28.18], [-8.83, 3.79, 28.16], [-11.81, 7.57, 29.89], [-9.32, 7.58, 29.89], [-9.42, 3.79, 30.23], [-11.52, 3.78, 30.54], [-6.18, 2.05, 31.55], [-6.18, 5.53, 31.55], [-8.54, 2.07, 31.22], [-8.54, 5.5, 31.22], [-12.25, 6.35, 43.03], [-1.88, 5.05, 43.03], [-12.25, 3.8, 41.24], [-12.26, 6.34, 39.3], [-1.89, 5.04, 39.3], [-12.27, 3.79, 37.34], [-12.29, 6.32, 35.35], [-1.95, 5.02, 35.42], [-12.43, 3.79, 33.47], [-3.96, 6.35, 43.03], [-6.03, 5.05, 43.03], [-3.96, 3.8, 41.24], [-3.96, 6.34, 39.3], [-6.03, 5.04, 39.3], [-3.99, 3.79, 37.37], [-3.96, 6.34, 35.46], [-6.03, 5.04, 35.45], [-4.14, 3.79, 33.32], [-1.88, 2.56, 43.03], [-3.96, 1.26, 43.03], [-1.88, 0.01, 41.24], [-1.89, 2.55, 39.3], [-3.96, 1.25, 39.3], [-1.85, 7.58, 37.39], [-1.95, 2.57, 35.42], [-3.96, 1.24, 35.46], [-1.9, 0.0, 33.6], [-8.11, 6.35, 43.03], [-10.18, 5.05, 43.03], [-8.1, 3.8, 41.24], [-8.11, 6.34, 39.3], [-10.18, 5.04, 39.3], [-8.12, 3.79, 37.39], [-8.16, 6.34, 35.47], [-10.22, 5.02, 35.36], [-8.04, 3.79, 33.59], [-6.03, 2.56, 43.03], [-8.1, 1.26, 43.03], [-6.03, 0.01, 41.24], [-6.04, 2.55, 39.3], [-8.11, 1.25, 39.3], [-6.04, 7.58, 37.42], [-6.03, 2.55, 35.45], [-8.16, 1.25, 35.47], [-6.06, -0.0, 33.73], [-10.18, 2.56, 43.03], [-12.25, 1.26, 43.03], [-10.18, 0.01, 41.24], [-10.19, 2.55, 39.3], [-12.26, 1.25, 39.3], [-10.22, 7.58, 37.35], [-10.22, 2.57, 35.36], [-12.29, 1.26, 35.35], [-10.25, 7.58, 33.5]], "largest_force_eV_per_A": 0.019}, "notes_on_the_results": {"warnings": ["The crystals have begun to react or mix, and the values include that. These atoms have lost at least half of their shortest bonds to their own crystal, and are bonded to the other: 1 S of Cu₂CdSiS₄ (from Cu to La)."]}, "run_times": ["structure search with the learned potential PET-MAD and D3 (182 atoms): 242 s on 16 vCPUs (Intel Xeon).", "r²SCAN+rVV10 potentials and edges of a bulk crystal in our DFT code (16 atoms): 8 s on 16 vCPUs (AMD EPYC).", "HSE06 band edges of a bulk crystal in our DFT code (16 atoms): 22 s on 16 vCPUs (AMD EPYC).", "r²SCAN+rVV10 relaxation of a slab in our DFT code, 2 runs (128 to 182 atoms): 89 to 787 s each on 16 vCPUs (AMD EPYC, Intel Xeon).", "r²SCAN+rVV10 single point of a slab in our DFT code (182 atoms): 568 s on 60 vCPUs (Intel Xeon).", "r²SCAN+rVV10 single point of a slab in our DFT code (128 atoms): 186 s on 16 vCPUs (AMD EPYC).", "r²SCAN+rVV10 relaxation of a slab in our DFT code, 3 runs (54 to 182 atoms): 210 to 10,751 s each on 16 vCPUs (Intel Xeon).", "r²SCAN+rVV10 single point of a slab in our DFT code, 2 runs (54 atoms): 677 to 692 s each on 16 vCPUs (Intel Xeon).", "r²SCAN+rVV10 single point of a slab in our DFT code (182 atoms): 1,424 s on 60 vCPUs (AMD EPYC)."]}